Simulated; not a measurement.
{"property": "wetting of a surface by a metal: the energies of its first pseudomorphic layers", "metal": "Pd", "substrate": "Hf(0001)", "series": ["Whole layers on Hf(0001), by the metal", "Whole layers of Pd, by the substrate"], "slab": "The slab was cut from the bulk crystal, and its lowest 2 atoms are held. Its cell has 8 atoms.", "method": "Plane-wave PAW DFT, with a dipole correction, a 15×15 k-mesh and 0.15 eV of Gaussian smearing, from which the energies are extrapolated to none. r²SCAN+rVV10 (cutoff 450 eV) chose the structures. PBEsol (420 eV), rev-vdW-DF2 (420 eV) and RPBE (420 eV) relaxed those again wherever they give a value, with no wider search. Each of these has its own lattice constant, with r²SCAN+rVV10's c/a. In the DFT code each final energy had a search for lower electronic states with collinear spins, which doesn't try every magnetic order. There is no spin–orbit, zero-point or thermal term, and no vibrations were calculated. The free atom is in each method's lowest state, which needn't be the real atom's.", "search": "Each layer has one atom in the face's smallest cell. It was relaxed from each deep hollow of the best stack so far. Each method then relaxed the best again from a shifted start with no symmetry, while the other places may be saddles. The buried layer began as the first, with its atom and the substrate's top one swapped. The face's smallest cell allows nothing with a longer period, such as a slightly denser or looser layer, a dislocation, a ripple, or an alloy or antiferromagnetic order within a layer, any of which could lie lower. The clean face is unreconstructed too, which favours wetting where the real one reconstructs.", "definitions": "A layer's energy is the best stack's with it less the best without it, for each atom, over the unstrained bulk metal. If the first is negative, a whole layer is lower than large islands on this bare surface, so the metal wets it in equilibrium. If it's positive, this pseudomorphic layer alone doesn't wet.", "known_errors": "This method missed our own mark against measurements. In r²SCAN+rVV10 the first layer's sign gave the observed growth in 29 of 35 pairs, and wrongly said 'wets' in 1 and 'does not wet' in 5, while guessing that metals alone are wetted gets 29. Most of the latter misses are cobalt's. Real growth needn't be in equilibrium, and no nitride or carbide was among those pairs. On twelve of their own faces, metals' layers, which should be zero, were within 0.04 eV of it (about 1% of their cohesive energies). The smallest cell can hold a layer that isn't stable. Growing a stack layer by layer can miss a lower one. ", "doubts": ["Bulk Pd is magnetic in r²SCAN+rVV10 and RPBE, which the real metal isn't.", "Some of these results are doubtful; see the notes after them."], "layers'_energies_over_the_bulk_metal_eV": {"layer 1": {"r²SCAN+rVV10": -1.18, "PBEsol": -1.13, "rev-vdW-DF2": -1.18, "RPBE": -1.3}, "layer 2": {"r²SCAN+rVV10": 0.72, "PBEsol": 0.73, "rev-vdW-DF2": 0.66, "RPBE": 0.6}, "layer 3": {"r²SCAN+rVV10": 0.32, "PBEsol": 0.36, "rev-vdW-DF2": 0.3, "RPBE": 0.26}}, "agreement_on_the_sign": {"layer 1": "all 4 methods agree", "layer 2": "all 4 methods agree", "layer 3": "all 4 methods agree"}, "first_layer's_change_of_the_surface_energy_J_per_m2": {"r²SCAN+rVV10": -2.15, "PBEsol": -2.09, "rev-vdW-DF2": -2.15, "RPBE": -2.3}, "first_layer's_binding_against_free_atoms_eV": {"r²SCAN+rVV10": 5.62, "PBEsol": 5.57, "rev-vdW-DF2": 5.2, "RPBE": 4.39}, "first_layer_buried_under_the_substrate's_top_layer_over_lying_on_it_eV": {"r²SCAN+rVV10": 0.6, "PBEsol": 0.55, "rev-vdW-DF2": 0.58, "RPBE": 0.7}, "free_atom's_unpaired_electrons": {"r²SCAN+rVV10": 0.0, "PBEsol": 0.0, "rev-vdW-DF2": 0.0, "RPBE": 0.0}, "bulk_metal_cohesive_energy_eV": {"r²SCAN+rVV10": 4.44, "PBEsol": 4.44, "rev-vdW-DF2": 4.02, "RPBE": 3.09}, "in_r²SCAN+rVV10": {"surface_cell_ang": [[3.186, 0.0], [1.593, 2.759]], "bulk_metal": "fcc, with a = 3.890 Å", "principal_strains_of_the_layers_percent": {"against its own fcc (111)": [15.8, 15.8]}, "clean_slab": {"work_function_eV": 4.35}, "with 1 layer": {"neighbours_beneath_from_the_first_layer_up": ["3 Hf at 2.69 Å"], "top_layer's_other_places_over_this_one_eV": {"3 Hf at 2.72 Å, and straight above Hf at a depth of 4.45 Å": 0.16}, "Hirshfeld_moments_from_the_first_layer_up_muB": [0.0], "top_layer's_d_band_centre_within_-10_to_8_eV_of_the_Fermi_level_eV": -2.57, "work_function_eV": 4.08, "atoms_ang": ["Hf 0.000 0.000 2.000", "Hf 3.186 1.840 4.513", "Hf 0.000 0.000 7.076", "Hf 3.186 1.840 9.571", "Hf 0.000 0.000 12.100", "Hf 3.186 1.840 14.589", "Hf 0.000 0.000 17.161", "Hf 3.186 1.840 19.609", "Pd 6.372 3.679 21.572"]}, "with 2 layers": {"neighbours_beneath_from_the_first_layer_up": ["3 Hf at 2.66 Å", "3 Pd at 2.72 Å, and straight above Hf at a depth of 3.92 Å"], "top_layer's_other_places_over_this_one_eV": {"3 Pd at 2.76 Å, and straight above Hf at a depth of 6.47 Å": 0.11}, "Hirshfeld_moments_from_the_first_layer_up_muB": [0.0, 0.0], "top_layer's_d_band_centre_within_-10_to_8_eV_of_the_Fermi_level_eV": -1.19, "work_function_eV": 5.05, "atoms_ang": ["Hf 0.000 0.000 2.000", "Hf 3.186 1.840 4.513", "Hf 0.000 0.000 7.077", "Hf 3.186 1.839 9.572", "Hf -0.001 0.000 12.101", "Hf 3.185 1.839 14.595", "Hf -0.001 0.000 17.142", "Hf 3.186 1.839 19.626", "Pd 6.372 3.679 21.546", "Pd 7.965 4.598 23.550"]}, "with 3 layers": {"neighbours_beneath_from_the_first_layer_up": ["2 Hf at 2.69 Å and 1 Hf at 2.70 Å", "3 Pd at 2.73 Å, and straight above Hf at a depth of 3.98 Å", "3 Pd at 2.63 Å, and straight above Pd at a depth of 3.90 Å"], "top_layer's_other_places_over_this_one_eV": {"3 Pd at 2.65 Å, and straight above Hf at a depth of 8.36 Å": 0.04}, "Hirshfeld_moments_from_the_first_layer_up_muB": [0.03, 0.31, 0.39], "top_layer's_d_band_centre_within_-10_to_8_eV_of_the_Fermi_level_eV": -1.57, "work_function_eV": 4.87, "atoms_ang": ["Hf 0.000 0.000 2.000", "Hf 3.186 1.840 4.513", "Hf 0.004 0.004 7.076", "Hf 3.193 1.847 9.569", "Hf 0.010 0.011 12.100", "Hf 3.198 1.854 14.588", "Hf 0.016 0.019 17.157", "Hf 3.204 1.861 19.619", "Pd 6.393 3.704 21.586", "Pd 7.987 4.625 23.600", "Pd 11.174 6.465 25.485"]}, "with the buried layer": {"top_atoms_ang": ["Hf 3.185 1.839 14.637", "Hf -0.001 -0.001 17.082", "Pd 3.185 1.839 19.285", "Hf 4.778 2.759 21.293"]}}, "notes_on_the_results": {"doubts": ["The clean slab is magnetic in r²SCAN+rVV10 and RPBE, which may be an artefact, and the energies there include whatever of that magnetism the metal quenches."]}, "run_times": ["r²SCAN+rVV10 relaxation of a bulk metal in the DFT code, 2 runs (1 to 2 atoms): 9 to 16 s each on 8 vCPUs (AMD EPYC).", "r²SCAN+rVV10 relaxation of a clean slab (8 atoms): 300 s on 16 vCPUs (AMD EPYC).", "r²SCAN+rVV10 relaxation of whole layers, with the search for lower states, in the DFT code, 8 runs (9 to 11 atoms): 391 to 1,889 s each on 8 vCPUs (AMD EPYC, Intel Xeon).", "r²SCAN+rVV10 relaxation of whole layers from a shifted start, with no symmetry, in the DFT code, 4 runs (9 to 11 atoms): 226 to 1,000 s each on 8 vCPUs (AMD EPYC).", "PBEsol relaxation of a bulk metal in the DFT code, 2 runs (1 to 2 atoms): 7 to 10 s each on 8 vCPUs (AMD EPYC).", "PBEsol relaxation of a clean slab (8 atoms): 28 s on 16 vCPUs (AMD EPYC).", "PBEsol relaxation of whole layers, with the search for lower states, in the DFT code, 4 runs (9 to 11 atoms): 155 to 452 s each on 8 vCPUs (AMD EPYC).", "PBEsol relaxation of whole layers from a shifted start, with no symmetry, in the DFT code, 4 runs (9 to 11 atoms): 102 to 303 s each on 8 vCPUs (AMD EPYC).", "rev-vdW-DF2 relaxation of a bulk metal in the DFT code, 2 runs (1 to 2 atoms): 9 to 12 s each on 8 vCPUs (AMD EPYC).", "rev-vdW-DF2 relaxation of a clean slab (8 atoms): 25 s on 16 vCPUs (AMD EPYC).", "rev-vdW-DF2 relaxation of whole layers, with the search for lower states, in the DFT code, 4 runs (9 to 11 atoms): 263 to 573 s each on 8 vCPUs (AMD EPYC).", "rev-vdW-DF2 relaxation of whole layers from a shifted start, with no symmetry, in the DFT code, 4 runs (9 to 11 atoms): 118 to 583 s each on 8 vCPUs (AMD EPYC, Intel Xeon).", "RPBE relaxation of a bulk metal in the DFT code, 2 runs (1 to 2 atoms): 12 to 22 s each on 8 vCPUs (AMD EPYC).", "RPBE relaxation of a clean slab (8 atoms): 32 s on 16 vCPUs (AMD EPYC).", "RPBE relaxation of whole layers, with the search for lower states, in the DFT code, 4 runs (9 to 11 atoms): 263 to 625 s each on 8 vCPUs (AMD EPYC).", "RPBE relaxation of whole layers from a shifted start, with no symmetry, in the DFT code, 4 runs (9 to 11 atoms): 162 to 241 s each on 8 vCPUs (AMD EPYC).", "r²SCAN+rVV10 single point of a clean slab, with the search for lower states, in the DFT code (8 atoms): 186 s on 16 vCPUs (AMD EPYC).", "r²SCAN+rVV10 states of a free atom in the DFT code (1 atoms): 108 s on 8 vCPUs (AMD EPYC).", "PBEsol single point of a clean slab, with the search for lower states, in the DFT code (8 atoms): 90 s on 16 vCPUs (AMD EPYC).", "PBEsol states of a free atom in the DFT code (1 atoms): 14 s on 8 vCPUs (AMD EPYC).", "rev-vdW-DF2 single point of a clean slab, with the search for lower states, in the DFT code (8 atoms): 69 s on 16 vCPUs (AMD EPYC).", "rev-vdW-DF2 states of a free atom in the DFT code (1 atoms): 28 s on 8 vCPUs (AMD EPYC).", "RPBE single point of a clean slab, with the search for lower states, in the DFT code (8 atoms): 120 s on 16 vCPUs (AMD EPYC).", "RPBE states of a free atom in the DFT code (1 atoms): 18 s on 8 vCPUs (AMD EPYC)."]}